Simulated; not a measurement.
{"formula": "Fr2RbAsI6", "space_group": "Fm-3m", "property": "orbital make-up of the electronic states", "method": {"name": "r²SCAN+rVV10, with Löwdin's projections of the states", "program": "our DFT code", "known_error": "In our tests on 61 crystals, our DFT code and VASP agreed within 0.05 eV on a centre and 1 point on a share nine times in ten, but another choice of orbitals often changes a share by 10 to 60% of itself, and typically moves a centre by 0.1 eV, or by 0.3 for an early metal's d and 0.7 for a metal's p."}, "notes": ["Our DFT code projects the states on free atoms' orbitals, made orthogonal by Löwdin's method, and our own script averages over energy, so counts and shares are approximate.", "A shell's centre is the mean energy of the middle 80% of its filled states, over all its element's atoms, and its marks are the means around their 10% and 90% points. Its count includes its share of the bonds, so a formally empty shell has one too.", "Energies are from the valence-band top, and states are counted down to −17 eV. A shell may have gaps between its marks, so its centre is a mean and needn't be a level. Weight in a distant band can pull a mark far out, and the centre too.", "The shares of the highest filled and the lowest empty state are means over any states that are degenerate with them. Those within 0.3 eV can differ, since a flatter band nearby can outweigh that state.", "The rest of the states lies in shells that aren't named, such as most elements' outer s, or in no orbital, as between the atoms. Most metals' empty p shells aren't projected on, so their neighbours' counts and shares take in part of that weight.", "These states are calculated without spin–orbit coupling, which would split I 5p and Rb 4p.", "The remaining notes are on the crystal's structure and ground state.", "Nearly all the compounds of Fr from which the hull is built are copies of like elements' compounds, so a missing competing phase is likelier than usual.", "The gap of a halide in r²SCAN+rVV10 is typically 25 to 35% too narrow, by our tests.", "With spin–orbit coupling a gap in r²SCAN+rVV10 is usually too narrow, so it needn't be nearer the real one than the gap without."], "structure": {"cell": {"a": 12.433}, "sites": [["Fr", "8c", 0.25, 0.25, 0.25], ["Rb", "4a", 0, 0, 0], ["As", "4b", 0.5, 0.5, 0.5], ["I", "24e", 0.2711, 0, 0]], "relaxed_in": "r²SCAN+rVV10", "starting_structure": "a guess, made by putting other elements into another crystal's structure, with its cell estimated from like compounds, by learned potentials and a fit to DFT's volumes"}, "values": {"filled_shells": {"Rb 4p": {"electrons_per_atom": 6.0, "centre_eV": -9.98, "lower_mark_eV": -10.6, "upper_mark_eV": -9.8}, "As 4s": {"electrons_per_atom": 2.0, "centre_eV": -9.74, "lower_mark_eV": -12.8, "upper_mark_eV": -1.5}, "As 4p": {"electrons_per_atom": 2.6, "centre_eV": null, "lower_mark_eV": null, "upper_mark_eV": -3.1}, "I 5p": {"electrons_per_atom": 5.5, "centre_eV": -1.01, "lower_mark_eV": -2.8, "upper_mark_eV": -0.2}}, "shares_within_0.3_eV_of_the_valence_band_top_percent": {"I 5p": 94, "As 4s": 4, "the rest": 1}, "shares_within_0.3_eV_of_the_conduction_band_bottom_percent": {"As 4p": 50, "I 5p": 30, "the rest": 20}, "shares_of_the_highest_filled_state_percent": {"I 5p": 100}, "shares_of_the_lowest_empty_state_percent": {"As 4p": 51, "I 5p": 24, "the rest": 25}}, "ground_state": {"method": "r²SCAN+rVV10", "program": "our DFT code", "energy_above_hull_meV_per_atom": 80, "magnetic_order": "none"}, "notes_on_the_results": {"notes": ["Part of As 4p lies far down, among the s bands, which pull its lower mark down to −10.0 eV, and can pull its centre too, which comes out at −3.87 eV, so neither is given as a value.", "The highest energy at which Rb 4p holds most of the states is −9.86 eV, and the next band begins 0.50 eV above that."]}, "run_times": {"this_property": ["Our DFT code, r²SCAN+rVV10 single point with density of states (10 atoms, 4×4×4 k-mesh, 8×8×8 k-mesh for the density of states): 28 s on 16 vCPUs (Intel Xeon)."]}}